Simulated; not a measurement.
{"formula": "Y3Ir7Ga2", "space_group": "R-3m", "property": "Bader charges", "method": {"name": "r²SCAN, with Bader's analysis of the density", "program": "our DFT code", "known_error": "In our tests on over 100 crystals, our DFT code's and VASP's mean charges of an element differed by 0.01 e in the median, and by about 0.3 e at most, in perchlorates, where our DFT code's match a calculation with all the electrons."}, "notes": ["Sites are numbered by element in the order of the structure's list, and are given only where an element's atoms differ by 0.05 e or more.", "A Bader charge is not an oxidation state: in a salt it's usually smaller, and in an alloy it also counts how the atoms share the space.", "Our own script averages the atoms' charges, and gives any maximum of the density on a bond between two like atoms of a non-metal or metalloid to those atoms.", "Electrons between the atoms, as in an electride, count as an atom's unless the density has a maximum there.", "The values leave out spin–orbit coupling."], "structure": {"cell": {"a": 5.44, "c": 24.426}, "sites": [["Y", "3a", 0, 0, 0], ["Y", "6c", 0, 0, 0.1412], ["Ir", "3b", 0, 0, 0.5], ["Ir", "18h", 0.1633, 0.8367, 0.2513], ["Ga", "6c", 0, 0, 0.3358]], "relaxed_in": "r²SCAN", "starting_structure": "a guess, made by putting other elements into another crystal's structure, and relaxing or resizing it with learned potentials"}, "values": {"mean_charges_e": {"Y": 1.78, "Ir": -0.9, "Ga": 0.48}, "charges_of_unlike_sites_e": {"Y1": 1.82, "Y2": 1.76, "Ir1": -0.62, "Ir2": -0.95}, "mean_basin_volumes_Å3": {"Y": 14.4, "Ir": 20.2, "Ga": 12.1}}, "ground_state": {"method": "r²SCAN", "program": "our DFT code", "energy_above_hull_meV_per_atom": 0, "magnetic_order": "none"}, "run_times": {"this_property": ["Our DFT code, r²SCAN single point with Bader charges (12 atoms, 500 k-points): 39 s on 4 vCPUs (AMD EPYC)."]}}